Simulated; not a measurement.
{"formula": "MnGa3", "space_group": "Pnma", "property": "orbital make-up of the electronic states", "method": {"name": "r²SCAN, with Löwdin's projections of the states", "program": "our DFT code", "known_error": "In our tests on 61 crystals, our DFT code and VASP agreed within 0.05 eV on a centre and 1 point on a share nine times in ten, but another choice of orbitals often changes a share by 10 to 60% of itself, and typically moves a centre by 0.1 eV, or by 0.3 for an early metal's d and 0.7 for a metal's p."}, "notes": ["Our DFT code projects the states on free atoms' orbitals, made orthogonal by Löwdin's method, and our own script averages over energy, so counts and shares are approximate.", "A shell's centre is the mean energy of the middle 80% of its filled states, over all its element's atoms, and its marks are the means around their 10% and 90% points. Its count includes its share of the bonds, so a formally empty shell has one too.", "Energies are from the Fermi level, and states are counted down to −12 eV, or −17 for Ga 4s and Ga 4p. A shell may have gaps between its marks, so its centre is a mean and needn't be a level. Weight in a distant band can pull a mark far out, and the centre too.", "Densities of states are of both spins, and are converged to about 5%, except beside narrow peaks and in dips. Those at the Fermi level are averaged over about 0.1 eV, so beside a steep edge they take in its tail.", "The rest of the states lies in shells that aren't named, such as most elements' outer s, or in no orbital, as between the atoms. Most metals' empty p shells aren't projected on, so their neighbours' counts and shares take in part of that weight.", "The remaining notes are on the crystal's structure and ground state.", "r²SCAN can give a metal moments that are too large, or that the real one lacks, and can choose the wrong order."], "caution": "The crystal's structure or ground state is in some doubt; see the notes after the results.", "values": {"filled_shells": {"Mn 3d": {"electrons_per_atom": 5.8, "centre_eV": -2.57, "lower_mark_eV": -4.2, "upper_mark_eV": -0.8}, "Ga 4s": {"electrons_per_atom": 1.1, "centre_eV": -6.23, "lower_mark_eV": -10.2, "upper_mark_eV": -2.0}, "Ga 4p": {"electrons_per_atom": 2.1, "centre_eV": -3.98, "lower_mark_eV": -9.0, "upper_mark_eV": -0.9}}, "states_at_the_fermi_level_per_eV_per_atom": 0.32, "mean_states_per_eV_per_atom_in_ranges_from_the_fermi_level": {"−1.5 to 0 eV": 0.47, "−0.3 to 0 eV": 0.32, "0 to 0.3 eV": 0.3, "0 to 1.5 eV": 0.48}, "shares_at_the_fermi_level_percent": {"Mn 3d": 53, "Ga 4p": 36, "Ga 4s": 8, "the rest": 3}, "states_at_the_fermi_level_per_eV_per_atom_of_its_element": {"Mn 3d": 0.69, "Ga 4s": 0.033, "Ga 4p": 0.16}}, "structure": {"cell": {"a": 6.174, "b": 8.116, "c": 5.061}, "sites": [["Mn", "4c", 0.1548, 0.25, 0.1266], ["Ga", "4c", 0.5236, 0.25, 0.8752], ["Ga", "8d", 0.1852, 0.5292, 0.8964]], "relaxed_in": "r²SCAN", "starting_structure": "a guess, made by putting other elements into a known structure and scaling its cell"}, "ground_state": {"method": "r²SCAN", "program": "our DFT code", "energy_above_hull_meV_per_atom": 77, "magnetic_order": "antiferromagnetic"}, "notes_on_the_results": {"notes": ["Within 1.5 eV of the Fermi level the density of states, per eV and atom and averaged over about 0.1 eV, is highest (0.61) at −1.05 eV. Within 1.5 eV of the Fermi level it is lowest (0.28) at −0.25 eV.", "The remaining notes are on the crystal's structure and ground state.", "Another structure of this formula, one built by analogy with a form of FeGa₃, in space group P4_2/mnm, lies 11 meV per atom below the crystal."]}, "run_times": {"this_property": ["Our DFT code, r²SCAN single point with density of states (16 atoms, 210 k-points, 1,144-point k-mesh for the density of states, spin-polarised): 3.0 min on 16 vCPUs (AMD EPYC)."]}}